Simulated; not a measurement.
{"material": "Pm-3m HoMg(110) on Pnma CaZrO₃(010)", "family": "metals on semiconductors and insulators", "design": {"substrate": "CaZrO3", "film": "HoMg", "fit": 1}, "method": "One abrupt interface between two stoichiometric slabs in vacuum, at 0 K, with the film strained to the substrate. Indices are on the axes of each space group's standard setting. Each crystal was relaxed beforehand in r²SCAN+rVV10 in VASP. The learned potential PET-MAD ranked its faces and endings, and with D3 chose the arrangement, and but for magnetic metals and some other magnets set the film's thinning and inner displacements and each slab's far face, which DFT holds as they are. r²SCAN+rVV10 in our DFT code (PAW, 480 eV, dipole correction) relaxed up to 6 Å on each side of the interface, and the same atoms of each slab alone, for up to three pairs of endings. The values are those of the pair with the highest work of separation less the cost of its two cuts, which is the potential's less what the bare slabs gain in DFT. Band edges are those of the unstrained bulk crystals in HSE06, plus any spin–orbit shift from r²SCAN in VASP, lined up by the atoms' potentials in each slab's middle, and followed to the interface along any field there.", "check_against_measurements": {"summary": "The barriers were compared with published measurements on 249 pairs, whatever face was measured and with a pair's two barriers related by its measured gap, and were 0.45 eV off for electrons and 0.53 for holes (root mean square), with the largest misses on wide gaps. Their differences between two substrates under one metal beat predicting none, though for electrons only narrowly without the gaps of over 5 eV, but those between two metals on one substrate didn't: they were 0.44 eV off against 0.38, though 70% of those measured at 0.2 eV or more had the right sign. The works were compared with those of 62 pairs, mostly from liquid drops on ceramics or glass and then raised by 28% (the median by which the solid metals' calculated surface energies exceed their liquids' measured surface tensions), and were 0.76 J/m² too high on average, most of all on nitrides, SiC and diamond, and their differences were worse than predicting none (1.04 against 0.54 J/m²). The dipole is unchecked. Where two metals' barriers were calculated to differ by 0.65 eV or more, the measured difference was typically a third of that, so a ranking of metals is the calculation's, and may not hold in real contacts. The 25 electron barriers that were calculated at 0.6 eV or less, with 1.5 eV or more for holes, were 0.5 eV too low on average. About a fifth of the library was added after this comparison: most of its magnets, ordered alloys and semimetals, every crystal of over 24 atoms, and those with Pr, Nd or a noble gas. Eleven electron barriers with those metals, seven of them Cr's, were then 0.77 eV off, or 0.43 without Cr on BN, which was 2.2 eV too low. Three more were stopped unfinished.", "properties": {"electron barrier": {"bar": "missed, with an error in a change of substrate of 0.63 eV, against a bar of 0.40 and 1.31 for predicting no change", "least_change_taken_as_resolved": "0.65 eV"}, "hole barrier": {"bar": "missed, with an error in a change of substrate of 0.80 eV, against a bar of 0.40 and 1.71 for predicting no change", "least_change_taken_as_resolved": "0.8 eV"}}, "failed": {"a barrier's change between two metals on one substrate": "an error of 0.44 eV, against a bar of 0.40 and 0.38 for predicting no change", "work of separation": "an error in a change of 1.04 J/m², against a bar of 0.45 and 0.54 for predicting no change"}}, "known_limit": "Against measurements of liquid metals on crystals with a gap, this method's works of separation did worse than predicting no change. They are those of ideal, clean faces, and can be many times the measured ones, above all on diamond, SiC and nitrides. Where our DFT code holds a lanthanide's 4f shell in the core, it uses pslibrary's PAW files with an added f projector. That projector was set by agreement with VASP, so a repeat in VASP isn't wholly independent.", "warnings": ["The 4f electrons of Ho are held in the core, as for a trivalent atom, by pslibrary's PAW files with an added f projector that was set by agreement with VASP.", "Nothing tests how far the two crystals would react in time, or whether this interface could be grown. Other faces, endings or oxygen contents can give very different values."], "caution": "Some of these results are doubtful; see the notes after them.", "substrate": {"formula": "CaZrO3", "space_group": "Pnma", "lattice_lengths_A": [5.766, 7.999, 5.572], "face": "(010)", "cells_in_the_ending": 1, "outer_planes_before_relaxing": "O₂, Zr₂ at 0.5 Å, O₂ at 0.9 Å, Ca₂O₂ at 2.5 Å", "on_the_relaxed_bare_face": "each element's outermost atom lies at a depth of 0.0 Å for O, 0.4 Å for Zr and 2.2 Å for Ca", "hse06_gap_eV": 5.63, "r2scan_rvv10_gap_without_spin_orbit_coupling_eV": 4.57, "spin_orbit_coupling_included": true, "bare_ionisation_energy_eV": 7.04, "bare_electron_affinity_eV": 1.41}, "film": {"formula": "HoMg", "space_group": "Pm-3m", "lattice_lengths_A": [3.764, 3.764, 3.764], "face": "(110)", "cells_in_the_ending": 1, "outer_planes_before_relaxing": "HoMg, HoMg at 2.7 Å", "on_the_relaxed_bare_face": "each element's outermost atom lies at a depth of 0.0 Å for Mg and 0.3 Å for Ho", "note": "The lattice lengths are the unstrained crystal's, and the bare levels the strained film's.", "bare_work_function_eV": 3.63}, "fit": "3 cells of HoMg(110) on 2 of CaZrO₃(010), with [1-10] along [001], in 64.3 Å² and 130 atoms; the film is strained by +4.7% and +2.1% in the plane and −1.0% along its normal", "values": {"electron_barrier_eV": 0.83, "hole_barrier_eV": 4.8, "work_of_separation_J_per_m2": 1.72, "shortest_distance_across_A": 2.1, "interface_dipole_eV": 1.39}, "standard_errors": {}, "definitions": {"electron_barrier_eV": "The substrate's conduction edge less the Fermi level.", "hole_barrier_eV": "The Fermi level less the substrate's valence edge.", "work_of_separation_J_per_m2": "The energy to part the interface into two relaxed slabs, with the film still strained.", "shortest_distance_across_A": "The shortest distance between an atom of the substrate and one of the film.", "interface_dipole_eV": "How far joining raises the film's levels against the substrate's, from where a common vacuum level puts them."}, "search": ["the learned potential PET-MAD, with D3's dispersion, relaxed 32 placings of 2 pairs of endings, and has a work of separation of 1.64 J/m² for this one", "CaZrO₃ ends, before relaxing and in one cell of its face, in O₂, Zr₂ at 0.5 Å, O₂ at 0.9 Å, Ca₂O₂ at 2.5 Å", "HoMg ends, before relaxing and in one cell of its face, in HoMg, HoMg at 2.7 Å", "the potential has no spin, and was given Y in place of Ho"], "other_endings": ["in the same DFT with CaZrO₃ ending in Ca₂O₂, O₂ at 1.5 Å, Zr₂ at 2.0 Å, O₂ at 2.5 Å, which ranks 0.54 J/m² behind: electron barrier 0.45 eV, hole barrier 5.19 eV, dipole +2.97 eV and work of separation 1.19 J/m², with a bare ionisation energy of 5.85 eV for CaZrO₃ and Ho–O nearest across (its joined cell's furthest atom, of Mg, moved 0.96 Å)"], "bonding": "shortest distance across 2.10 Å (Mg–O, the film's atom first); contacts within 1.17 times their covalent radii and 0.7 Å of both atoms' shortest: Mg–O 1.6 per nm² at 2.10 Å, Ho–O 7.8 per nm² at 2.22–2.26 Å, Mg–Zr 3.1 per nm² at 3.24–3.33 Å", "structure": {"cell_A": [[5.572, 0.0, 0.0], [0.0, 11.531, 0.0], [0.0, 0.0, 44.8]], "symbols": "Ca Ca O O O O Zr Zr O O Ca Ca O O O O Zr Zr O O Ca Ca O O O O Zr Zr O O Ca Ca O O O O Zr Zr O O Ca Ca O O O O Zr Zr O O Ca Ca O O O O Zr Zr O O Ca Ca O O O O Zr Zr O O Ca Ca O O O O Zr Zr O O Ca Ca O O O O Zr Zr O O Ca Ca O O O O Zr Zr O O Ho Mg Ho Mg Ho Mg Ho Mg Ho Mg Ho Mg Ho Mg Ho Mg Ho Mg Ho Mg Ho Mg Ho Mg Ho Mg Ho Mg Ho Mg", "substrate_atoms": 100, "positions_from_the_learned_potential_A": [[2.93, 0.35, 6.86], [5.43, 3.23, 6.86], [3.32, 2.58, 6.68], [5.04, 5.46, 6.68], [1.05, 1.76, 8.2], [1.74, 4.64, 8.2], [0.02, 0.01, 8.62], [2.77, 2.89, 8.62], [4.54, 3.95, 9.04], [3.82, 1.06, 9.04], [2.84, 5.46, 10.67], [5.51, 2.58, 10.67], [2.19, 3.13, 10.66], [0.6, 0.25, 10.66], [3.88, 1.15, 12.19], [4.48, 4.03, 12.19], [2.79, 2.88, 12.65], [0.0, 0.0, 12.65], [1.69, 4.61, 13.1], [1.1, 1.73, 13.1], [2.71, 0.3, 14.65], [0.08, 3.18, 14.65], [3.38, 2.64, 14.65], [4.97, 5.53, 14.65], [1.1, 1.73, 16.19], [1.69, 4.61, 16.19], [0.0, 0.0, 16.65], [2.79, 2.88, 16.65], [4.48, 4.03, 17.1], [3.88, 1.15, 17.1], [2.86, 5.46, 18.64], [5.5, 2.58, 18.64], [2.19, 3.12, 18.64], [0.6, 0.24, 18.64], [3.86, 1.12, 20.24], [4.47, 4.02, 20.21], [2.78, 2.87, 20.63], [0.03, 11.53, 20.62], [1.67, 4.6, 21.09], [1.08, 1.74, 21.05], [2.81, 0.29, 22.61], [0.07, 3.25, 22.56], [3.43, 2.65, 22.65], [4.91, 5.54, 22.67], [1.2, 1.71, 23.89], [1.54, 4.49, 24.11], [0.18, 0.2, 24.5], [2.74, 2.93, 24.62], [4.33, 4.12, 25.19], [3.86, 0.9, 24.93], [2.93, 6.11, 6.86], [5.43, 8.99, 6.86], [3.32, 8.35, 6.68], [5.04, 11.22, 6.68], [1.05, 7.53, 8.2], [1.74, 10.41, 8.2], [0.02, 5.78, 8.62], [2.77, 8.66, 8.62], [4.54, 9.71, 9.04], [3.82, 6.83, 9.04], [2.84, 11.23, 10.67], [5.51, 8.34, 10.67], [2.19, 8.9, 10.66], [0.6, 6.01, 10.66], [3.88, 6.92, 12.19], [4.48, 9.8, 12.19], [2.79, 8.65, 12.65], [0.0, 5.77, 12.65], [1.69, 10.38, 13.1], [1.1, 7.5, 13.1], [2.71, 6.07, 14.65], [0.08, 8.95, 14.65], [3.38, 8.41, 14.65], [4.97, 11.29, 14.65], [1.1, 7.5, 16.19], [1.69, 10.38, 16.19], [0.0, 5.77, 16.65], [2.79, 8.65, 16.65], [4.48, 9.8, 17.1], [3.88, 6.92, 17.1], [2.86, 11.23, 18.64], [5.5, 8.35, 18.64], [2.19, 8.89, 18.64], [0.6, 6.0, 18.64], [3.87, 6.91, 20.22], [4.51, 9.76, 20.23], [2.78, 8.65, 20.62], [5.56, 5.76, 20.62], [1.72, 10.4, 21.05], [1.1, 7.48, 21.05], [2.67, 6.02, 22.59], [0.03, 8.91, 22.5], [3.36, 8.47, 22.68], [4.97, 11.21, 22.65], [1.15, 7.35, 23.96], [1.53, 10.27, 23.98], [5.53, 5.8, 24.68], [2.55, 8.61, 24.58], [3.0, 9.59, 26.38], [4.03, 7.23, 25.13], [3.95, 0.16, 37.93], [1.17, 2.09, 38.12], [1.16, 0.16, 35.46], [3.96, 2.08, 35.37], [3.95, 0.16, 32.75], [1.16, 2.08, 32.75], [1.1, 0.15, 30.1], [3.9, 1.98, 29.98], [3.74, 0.09, 27.0], [1.29, 2.08, 27.5], [3.95, 4.01, 37.93], [1.17, 5.93, 38.12], [1.16, 4.01, 35.46], [3.96, 5.93, 35.37], [3.95, 4.01, 32.75], [1.16, 5.93, 32.75], [1.16, 3.98, 30.15], [3.93, 5.96, 30.07], [4.17, 4.05, 27.43], [1.29, 5.95, 27.6], [3.95, 7.85, 37.93], [1.17, 9.77, 38.12], [1.16, 7.85, 35.46], [3.96, 9.77, 35.37], [3.95, 7.85, 32.75], [1.16, 9.77, 32.75], [1.14, 7.88, 30.14], [3.89, 9.82, 30.07], [4.12, 7.85, 27.31], [1.16, 9.82, 27.39]], "relaxed_positions_A": [[2.93, 0.35, 6.86], [5.43, 3.23, 6.86], [3.32, 2.58, 6.68], [5.04, 5.46, 6.68], [1.05, 1.76, 8.2], [1.74, 4.64, 8.2], [0.02, 0.01, 8.62], [2.77, 2.89, 8.62], [4.54, 3.95, 9.04], [3.82, 1.06, 9.04], [2.84, 5.46, 10.67], [5.51, 2.58, 10.67], [2.19, 3.13, 10.66], [0.6, 0.25, 10.66], [3.88, 1.15, 12.19], [4.48, 4.03, 12.19], [2.79, 2.88, 12.65], [0.0, 0.0, 12.65], [1.69, 4.61, 13.1], [1.1, 1.73, 13.1], [2.71, 0.3, 14.65], [0.08, 3.18, 14.65], [3.38, 2.64, 14.65], [4.97, 5.53, 14.65], [1.1, 1.73, 16.19], [1.69, 4.61, 16.19], [0.0, 0.0, 16.65], [2.79, 2.88, 16.65], [4.48, 4.03, 17.1], [3.88, 1.15, 17.1], [2.86, 5.46, 18.64], [5.5, 2.58, 18.64], [2.19, 3.12, 18.64], [0.6, 0.24, 18.64], [3.88, 1.13, 20.2], [4.47, 4.04, 20.18], [2.79, 2.88, 20.65], [0.02, 11.53, 20.63], [1.66, 4.6, 21.09], [1.09, 1.74, 21.07], [2.79, 0.31, 22.62], [0.1, 3.26, 22.58], [3.45, 2.66, 22.65], [4.89, 5.54, 22.66], [1.2, 1.72, 23.94], [1.53, 4.51, 24.09], [0.15, 0.18, 24.48], [2.76, 2.94, 24.63], [4.31, 4.15, 25.23], [3.87, 0.95, 24.92], [2.93, 6.11, 6.86], [5.43, 8.99, 6.86], [3.32, 8.35, 6.68], [5.04, 11.22, 6.68], [1.05, 7.53, 8.2], [1.74, 10.41, 8.2], [0.02, 5.78, 8.62], [2.77, 8.66, 8.62], [4.54, 9.71, 9.04], [3.82, 6.83, 9.04], [2.84, 11.23, 10.67], [5.51, 8.34, 10.67], [2.19, 8.9, 10.66], [0.6, 6.01, 10.66], [3.88, 6.92, 12.19], [4.48, 9.8, 12.19], [2.79, 8.65, 12.65], [0.0, 5.77, 12.65], [1.69, 10.38, 13.1], [1.1, 7.5, 13.1], [2.71, 6.07, 14.65], [0.08, 8.95, 14.65], [3.38, 8.41, 14.65], [4.97, 11.29, 14.65], [1.1, 7.5, 16.19], [1.69, 10.38, 16.19], [0.0, 5.77, 16.65], [2.79, 8.65, 16.65], [4.48, 9.8, 17.1], [3.88, 6.92, 17.1], [2.86, 11.23, 18.64], [5.5, 8.35, 18.64], [2.19, 8.89, 18.64], [0.6, 6.0, 18.64], [3.87, 6.92, 20.19], [4.51, 9.77, 20.2], [2.79, 8.66, 20.64], [5.55, 5.77, 20.64], [1.72, 10.41, 21.04], [1.09, 7.5, 21.04], [2.66, 6.03, 22.62], [0.04, 8.9, 22.53], [3.36, 8.46, 22.67], [4.95, 11.19, 22.64], [1.15, 7.35, 23.94], [1.56, 10.29, 23.95], [5.55, 5.81, 24.68], [2.54, 8.63, 24.61], [3.0, 9.61, 26.39], [4.03, 7.24, 25.14], [3.95, 0.21, 37.93], [1.16, 2.13, 38.11], [1.16, 0.21, 35.46], [3.95, 2.13, 35.37], [3.95, 0.21, 32.75], [1.16, 2.13, 32.75], [1.13, 0.2, 30.14], [3.9, 2.04, 29.98], [3.77, 0.09, 27.0], [1.4, 2.18, 27.58], [3.95, 4.05, 37.93], [1.16, 5.98, 38.11], [1.16, 4.06, 35.46], [3.95, 5.98, 35.37], [3.95, 4.05, 32.75], [1.16, 5.98, 32.75], [1.15, 4.04, 30.23], [3.93, 6.02, 30.06], [4.22, 4.08, 27.44], [1.31, 5.97, 27.63], [3.95, 7.9, 37.93], [1.16, 9.82, 38.11], [1.16, 7.9, 35.46], [3.95, 9.82, 35.37], [3.95, 7.9, 32.75], [1.16, 9.82, 32.75], [1.13, 7.94, 30.18], [3.9, 9.86, 30.06], [4.18, 7.9, 27.27], [1.18, 9.85, 27.42]], "largest_force_eV_per_A": 0.031}, "notes_on_the_results": {"warnings": ["The joined cell has rearranged, moving an atom of O in CaZrO₃ by 2.0 Å, and another search could end elsewhere.", "The crystals have begun to react or mix, and the values include that. These atoms have lost at least half of their shortest bonds to their own crystal, and are bonded to the other: 1 O of CaZrO₃ (from Zr to Mg)."]}, "run_times": ["structure search with the learned potential PET-MAD and D3 (130 atoms): 213 s on 16 vCPUs (Intel Xeon).", "r²SCAN+rVV10 potentials and edges of a bulk crystal in our DFT code (20 atoms): 6 s on 16 vCPUs (AMD EPYC).", "HSE06 band edges of a bulk crystal in our DFT code (20 atoms): 22 s on 60 vCPUs (AMD EPYC).", "r²SCAN+rVV10 relaxation of a slab in our DFT code (130 atoms): 1,201 s on 16 vCPUs (AMD EPYC).", "r²SCAN+rVV10 single point of a slab in our DFT code, 5 runs (30 to 130 atoms): 77 to 598 s each on 16 vCPUs (AMD EPYC, Intel Xeon).", "r²SCAN+rVV10 relaxation of a slab in our DFT code, 4 runs (30 to 130 atoms): 77 to 692 s each on 16 vCPUs (AMD EPYC, Intel Xeon)."]}